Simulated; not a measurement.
{"material": "F-43m BN(110) on Fm-3m CdO(100)", "family": "junctions of semiconductors and insulators", "design": {"substrate": "CdO", "film": "BN F-43m", "fit": 1}, "method": "One abrupt interface between two stoichiometric slabs in vacuum, at 0 K, with the film strained to the substrate. Indices are on the axes of each space group's standard setting. Each crystal was relaxed beforehand in r²SCAN+rVV10 in VASP. The learned potential PET-MAD ranked its faces and endings, and with D3 chose the arrangement, and but for magnetic metals and some other magnets set the film's thinning and inner displacements and each slab's far face, which DFT holds as they are. r²SCAN+rVV10 in our DFT code (PAW, 480 eV, dipole correction) relaxed up to 6 Å on each side of the interface, and the same atoms of each slab alone, for up to three pairs of endings. The values are those of the pair with the highest work of separation less the cost of its two cuts, which is the potential's less what the bare slabs gain in DFT. Band edges are those of the unstrained bulk crystals in HSE06, plus any spin–orbit shift from r²SCAN in VASP, lined up by the atoms' potentials in each slab's middle, and followed to the interface along any field there.", "check_against_measurements": {"summary": "The valence offsets were compared with published measurements on 103 pairs, whatever face was measured, and the conduction offsets on 40, many of them derived from measured gaps. They were 0.91 and 0.93 eV off (root mean square). Half of the valence offsets were within 0.38 eV, but 19 missed by over 1 eV, and the worst by 3.9 eV. Sorted afterwards, those with a face that is said to be made neutral by a partly filled plane, or with a warning of a field, did no better than predicting no change, and those with a gap of over 6 eV were about 1.2 eV off. The work and the dipole are unchecked. About a fifth of the library was added after this comparison: most of its magnets, ordered alloys and semimetals, every crystal of over 24 atoms, and those with Pr, Nd or a noble gas.", "properties": {"valence offset": {"bar": "missed, with a mean error in a change of 0.92 eV, against a bar of 0.35 and 1.76 for predicting no change", "least_change_taken_as_resolved": "0.95 eV"}, "conduction offset": {"bar": "missed, with a mean error in a change of 0.70 eV, against a bar of 0.35 and 1.42 for predicting no change", "least_change_taken_as_resolved": "0.95 eV"}}}, "known_limit": "Our DFT code often warns that a k-mesh, which is shifted off Γ, lacks the crystal's symmetry. For 107 bulk crystals with that warning, the HSE06 gaps were within 0.1 eV of VASP's. Its effect on the slabs is untested.", "warnings": ["Nothing tests how far the two crystals would react in time, or whether this interface could be grown. Other faces, endings or oxygen contents can give very different values."], "caution": "Some of these results are doubtful; see the notes after them.", "substrate": {"formula": "CdO", "space_group": "Fm-3m", "lattice_lengths_A": [4.706, 4.706, 4.706], "face": "(100)", "cells_in_the_ending": 1, "outer_planes_before_relaxing": "CdO, CdO at 2.4 Å", "on_the_relaxed_bare_face": "each element's outermost atom lies at a depth of 0.0 Å for O and 0.0 Å for Cd", "hse06_gap_eV": 0.88, "r2scan_rvv10_gap_without_spin_orbit_coupling_eV": 0.06, "spin_orbit_coupling_included": true, "bare_ionisation_energy_eV": 5.72, "bare_electron_affinity_eV": 4.84}, "film": {"formula": "BN", "space_group": "F-43m", "lattice_lengths_A": [3.611, 3.611, 3.611], "face": "(110)", "cells_in_the_ending": 1, "outer_planes_before_relaxing": "BN, BN at 1.3 Å, BN at 2.6 Å", "on_the_relaxed_bare_face": "each element's outermost atom lies at a depth of 0.0 Å for N and 0.2 Å for B", "note": "The lattice lengths are the unstrained crystal's, and the bare levels the strained film's.", "hse06_gap_eV": 5.79, "r2scan_rvv10_gap_without_spin_orbit_coupling_eV": 4.96, "spin_orbit_coupling_included": false, "bare_ionisation_energy_eV": 7.92, "bare_electron_affinity_eV": 2.13}, "fit": "6 cells of BN(110) on 5 of CdO(100), with [1-10] along [01-3], in 55.4 Å² and 232 atoms; the film is strained by +3.0% and −2.9% in the plane and −0.4% along its normal", "values": {"valence_offset_eV": 0.1, "conduction_offset_eV": 5.02, "work_of_separation_J_per_m2": 1.0, "shortest_distance_across_A": 1.48, "interface_dipole_eV": 2.3, "alignment": "between types I and II, as the two valence edges are nearly level"}, "standard_errors": {"valence_offset_eV": 0.2, "conduction_offset_eV": 0.2, "interface_dipole_eV": 0.2}, "definitions": {"valence_offset_eV": "The film's valence edge less the substrate's.", "conduction_offset_eV": "The film's conduction edge less the substrate's.", "work_of_separation_J_per_m2": "The energy to part the interface into two relaxed slabs, with the film still strained.", "shortest_distance_across_A": "The shortest distance between an atom of the substrate and one of the film.", "interface_dipole_eV": "How far joining raises the film's levels against the substrate's, from where a common vacuum level puts them.", "standard_errors": "Rough allowances for tied endings, a field in a slab, charge in r²SCAN's bands or a semimetal's gap on the k-mesh. They aren't statistical, and leave out the method's own error."}, "search": ["the learned potential PET-MAD, with D3's dispersion, relaxed 32 placings, and has a work of separation of 1.12 J/m² for this one", "CdO ends, before relaxing and in one cell of its face, in CdO, CdO at 2.4 Å", "BN ends, before relaxing and in one cell of its face, in BN, BN at 1.3 Å, BN at 2.6 Å"], "other_endings": [], "bonding": "shortest distance across 1.48 Å (B–O, the film's atom first); contacts within 1.17 times their covalent radii and 0.7 Å of both atoms' shortest: B–O 3.6 per nm² at 1.48–1.50 Å, N–Cd 5.4 per nm² at 2.30–2.47 Å, B–Cd 1.8 per nm² at 2.62 Å", "structure": {"cell_A": [[3.327, 6.655, 0.0], [-6.655, 3.327, 0.0], [0.0, 0.0, 50.4]], "symbols": "Cd O Cd O Cd O Cd O Cd O Cd O Cd O Cd O Cd O Cd O Cd O Cd O Cd O Cd O Cd O Cd O Cd O Cd O Cd O Cd O Cd O Cd O Cd O Cd O Cd O Cd O Cd O Cd O Cd O Cd O Cd O Cd O Cd O Cd O Cd O Cd O Cd O Cd O Cd O Cd O Cd O Cd O Cd O Cd O Cd O Cd O Cd O Cd O Cd O Cd O B N B N B N B N B N B N B N B N B N B N B N B N B N B N B N B N B N B N B N B N B N B N B N B N B N B N B N B N B N B N B N B N B N B N B N B N B N B N B N B N B N B N B N B N B N B N B N B N B N B N B N B N B N B N B N B N B N B N B N B N B N B N B N B N B N B N", "substrate_atoms": 100, "positions_from_the_learned_potential_A": [[-1.66, 4.99, 7.14], [-3.33, 3.33, 7.13], [-3.33, 3.33, 9.46], [-1.67, 4.99, 9.48], [-1.66, 4.99, 11.8], [-3.33, 3.33, 11.8], [-3.33, 3.33, 14.16], [-1.66, 4.99, 14.16], [-1.66, 4.99, 16.51], [-3.33, 3.33, 16.51], [-3.33, 3.33, 18.86], [-1.66, 4.99, 18.86], [-1.66, 4.99, 21.21], [-3.33, 3.33, 21.21], [-3.33, 3.33, 23.57], [-1.66, 4.99, 23.57], [-1.63, 4.95, 25.85], [-3.34, 3.32, 25.99], [-3.32, 3.32, 28.37], [-1.54, 4.82, 28.02], [-1.66, 8.32, 7.14], [-3.33, 6.65, 7.13], [-3.33, 6.65, 9.46], [-1.67, 8.32, 9.48], [-1.66, 8.32, 11.8], [-3.33, 6.65, 11.8], [-3.33, 6.65, 14.16], [-1.66, 8.32, 14.16], [-1.66, 8.32, 16.51], [-3.33, 6.65, 16.51], [-3.33, 6.65, 18.86], [-1.66, 8.32, 18.86], [-1.66, 8.32, 21.21], [-3.33, 6.65, 21.21], [-3.33, 6.65, 23.57], [-1.66, 8.32, 23.57], [-1.71, 8.36, 25.9], [-3.34, 6.59, 25.91], [-3.16, 6.73, 28.23], [-1.78, 8.48, 28.14], [-4.99, 4.99, 7.14], [-3.33, 9.98, 7.13], [3.32, 6.65, 9.46], [-5.0, 4.99, 9.48], [-4.99, 4.99, 11.8], [0.0, 0.0, 11.8], [0.0, 0.0, 14.16], [-4.99, 4.99, 14.16], [-4.99, 4.99, 16.51], [0.0, 0.0, 16.51], [0.0, 0.0, 18.86], [-4.99, 4.99, 18.86], [-4.99, 4.99, 21.21], [0.0, 0.0, 21.21], [0.0, 0.0, 23.57], [-4.99, 4.99, 23.57], [-4.96, 4.97, 25.88], [-0.01, 0.14, 26.04], [3.11, 6.63, 28.38], [-4.42, 5.16, 29.09], [1.66, 4.99, 7.14], [-0.0, 3.33, 7.13], [-0.0, 3.33, 9.46], [1.66, 4.99, 9.48], [1.66, 4.99, 11.8], [-0.0, 3.33, 11.8], [-0.0, 3.33, 14.16], [1.66, 4.99, 14.16], [1.66, 4.99, 16.51], [-0.0, 3.33, 16.51], [-0.0, 3.33, 18.86], [1.66, 4.99, 18.86], [1.66, 4.99, 21.21], [-0.0, 3.33, 21.21], [-0.0, 3.33, 23.57], [1.66, 4.99, 23.57], [1.66, 4.99, 25.84], [0.03, 3.17, 26.04], [0.19, 3.44, 28.39], [1.66, 4.99, 28.0], [-1.66, 1.66, 7.14], [-0.0, 6.65, 7.13], [-0.0, 6.65, 9.46], [-1.67, 1.66, 9.48], [-1.66, 1.66, 11.8], [-0.0, 6.65, 11.8], [-0.0, 6.65, 14.16], [-1.66, 1.66, 14.16], [-1.66, 1.66, 16.51], [-0.0, 6.65, 16.51], [-0.0, 6.65, 18.86], [-1.66, 1.66, 18.86], [-1.66, 1.66, 21.21], [-0.0, 6.65, 21.21], [-0.0, 6.65, 23.57], [-1.66, 1.66, 23.57], [-1.68, 1.69, 25.87], [0.02, 6.74, 25.9], [-0.15, 6.58, 28.19], [-2.0, 1.29, 29.14], [-1.63, 3.75, 43.05], [-2.79, 2.95, 43.27], [-3.68, 3.39, 42.07], [-3.93, 4.9, 42.05], [-4.79, 5.33, 40.73], [-2.85, 2.97, 40.74], [-3.68, 3.39, 39.49], [-3.96, 4.91, 39.49], [-1.46, 3.67, 38.21], [-2.85, 2.97, 38.21], [-3.68, 3.39, 36.94], [-3.96, 4.91, 36.94], [-4.79, 5.33, 35.67], [-2.85, 2.97, 35.67], [-3.68, 3.39, 34.4], [-3.96, 4.91, 34.4], [-4.78, 5.33, 33.11], [-2.85, 2.97, 33.14], [-3.68, 3.41, 31.82], [-3.95, 4.91, 31.83], [-4.89, 5.37, 30.44], [-2.82, 2.99, 30.64], [-4.96, 5.42, 43.05], [0.53, 1.28, 43.27], [-0.36, 1.73, 42.07], [-0.61, 3.24, 42.05], [-1.46, 3.67, 40.73], [0.48, 1.31, 40.74], [-0.35, 1.73, 39.49], [-0.63, 3.25, 39.49], [-4.79, 5.33, 38.21], [0.48, 1.31, 38.21], [-0.35, 1.73, 36.94], [-0.63, 3.25, 36.94], [-1.46, 3.67, 35.67], [0.48, 1.31, 35.67], [-0.35, 1.73, 34.4], [-0.63, 3.25, 34.4], [-1.47, 3.67, 33.16], [0.48, 1.31, 33.14], [-0.37, 1.72, 31.82], [-0.62, 3.24, 31.85], [-1.65, 3.77, 30.87], [0.49, 1.27, 30.63], [-2.74, 1.53, 43.05], [-0.58, 7.38, 43.27], [-1.47, 7.83, 42.07], [-5.04, 2.69, 42.05], [-5.9, 3.11, 40.73], [-0.63, 7.41, 40.74], [-1.46, 7.83, 39.49], [-5.07, 2.7, 39.49], [-2.57, 1.45, 38.21], [-0.63, 7.41, 38.21], [-1.46, 7.83, 36.94], [-5.07, 2.7, 36.94], [-5.9, 3.11, 35.67], [-0.63, 7.41, 35.67], [-1.46, 7.83, 34.4], [-5.07, 2.7, 34.4], [-5.9, 3.12, 33.16], [-0.63, 7.41, 33.14], [-1.45, 7.83, 31.8], [-5.04, 2.69, 31.84], [-6.06, 3.2, 30.89], [-0.58, 7.38, 30.63], [-6.07, 3.2, 43.05], [2.75, 5.72, 43.27], [1.86, 6.16, 42.07], [-1.72, 1.02, 42.05], [-2.57, 1.45, 40.73], [2.7, 5.75, 40.74], [1.87, 6.16, 39.49], [-1.74, 1.03, 39.49], [-5.9, 3.11, 38.21], [2.7, 5.75, 38.21], [1.87, 6.16, 36.94], [-1.74, 1.03, 36.94], [-2.57, 1.45, 35.67], [2.7, 5.75, 35.67], [1.87, 6.16, 34.4], [-1.74, 1.03, 34.4], [-2.57, 1.45, 33.11], [2.7, 5.75, 33.15], [1.84, 6.19, 31.85], [-1.72, 1.03, 31.83], [-2.6, 1.49, 30.46], [2.75, 5.72, 30.66], [-0.52, 5.97, 43.05], [-1.69, 5.17, 43.27], [-2.58, 5.61, 42.07], [-2.83, 7.12, 42.05], [-3.68, 7.55, 40.73], [-1.74, 5.19, 40.74], [-2.57, 5.61, 39.49], [-2.85, 7.13, 39.49], [-0.35, 5.88, 38.21], [-1.74, 5.19, 38.21], [-2.57, 5.61, 36.94], [-2.85, 7.13, 36.94], [-3.68, 7.55, 35.67], [-1.74, 5.19, 35.67], [-2.57, 5.61, 34.4], [-2.85, 7.13, 34.4], [-3.69, 7.55, 33.16], [-1.75, 5.2, 33.16], [-2.61, 5.61, 31.84], [-2.85, 7.13, 31.84], [-3.89, 7.64, 30.86], [-1.69, 5.18, 30.68], [-3.85, 7.63, 43.05], [1.64, 3.5, 43.27], [0.75, 3.95, 42.07], [0.5, 5.46, 42.05], [-0.36, 5.89, 40.73], [1.59, 3.53, 40.74], [0.76, 3.94, 39.49], [0.48, 5.47, 39.49], [-3.68, 7.55, 38.21], [1.59, 3.53, 38.21], [0.76, 3.94, 36.94], [0.48, 5.47, 36.94], [-0.35, 5.88, 35.67], [1.59, 3.53, 35.67], [0.76, 3.94, 34.4], [0.48, 5.47, 34.4], [-0.36, 5.89, 33.17], [1.58, 3.53, 33.14], [0.75, 3.94, 31.84], [0.5, 5.46, 31.87], [-0.52, 5.98, 30.89], [1.57, 3.54, 30.63]], "relaxed_positions_A": [[-1.66, 4.99, 7.14], [-3.33, 3.33, 7.13], [-3.33, 3.33, 9.46], [-1.67, 4.99, 9.48], [-1.66, 4.99, 11.8], [-3.33, 3.33, 11.8], [-3.33, 3.33, 14.16], [-1.66, 4.99, 14.16], [-1.66, 4.99, 16.51], [-3.33, 3.33, 16.51], [-3.33, 3.33, 18.86], [-1.66, 4.99, 18.86], [-1.66, 4.99, 21.21], [-3.33, 3.33, 21.21], [-3.33, 3.33, 23.57], [-1.66, 4.99, 23.57], [-1.62, 4.93, 25.86], [-3.34, 3.32, 25.97], [-3.32, 3.31, 28.39], [-1.48, 4.78, 28.01], [-1.66, 8.32, 7.14], [-3.33, 6.65, 7.13], [-3.33, 6.65, 9.46], [-1.67, 8.32, 9.48], [-1.66, 8.32, 11.8], [-3.33, 6.65, 11.8], [-3.33, 6.65, 14.16], [-1.66, 8.32, 14.16], [-1.66, 8.32, 16.51], [-3.33, 6.65, 16.51], [-3.33, 6.65, 18.86], [-1.66, 8.32, 18.86], [-1.66, 8.32, 21.21], [-3.33, 6.65, 21.21], [-3.33, 6.65, 23.57], [-1.66, 8.32, 23.57], [-1.71, 8.37, 25.9], [-3.32, 6.57, 25.9], [-3.14, 6.74, 28.24], [-1.82, 8.5, 28.1], [-4.99, 4.99, 7.14], [-3.33, 9.98, 7.13], [3.32, 6.65, 9.46], [-5.0, 4.99, 9.48], [-4.99, 4.99, 11.8], [0.0, 0.0, 11.8], [0.0, 0.0, 14.16], [-4.99, 4.99, 14.16], [-4.99, 4.99, 16.51], [0.0, 0.0, 16.51], [0.0, 0.0, 18.86], [-4.99, 4.99, 18.86], [-4.99, 4.99, 21.21], [0.0, 0.0, 21.21], [0.0, 0.0, 23.57], [-4.99, 4.99, 23.57], [-4.96, 4.97, 25.9], [-0.02, 0.13, 25.97], [3.08, 6.66, 28.4], [-4.4, 5.18, 29.07], [1.66, 4.99, 7.14], [-0.0, 3.33, 7.13], [-0.0, 3.33, 9.46], [1.66, 4.99, 9.48], [1.66, 4.99, 11.8], [0.0, 3.33, 11.8], [0.0, 3.33, 14.16], [1.66, 4.99, 14.16], [1.66, 4.99, 16.51], [0.0, 3.33, 16.51], [0.0, 3.33, 18.86], [1.66, 4.99, 18.86], [1.66, 4.99, 21.21], [0.0, 3.33, 21.21], [0.0, 3.33, 23.57], [1.66, 4.99, 23.57], [1.66, 4.98, 25.83], [0.04, 3.18, 25.96], [0.25, 3.45, 28.51], [1.68, 5.0, 27.96], [-1.66, 1.66, 7.14], [-0.0, 6.65, 7.13], [-0.0, 6.65, 9.46], [-1.67, 1.66, 9.48], [-1.66, 1.66, 11.8], [0.0, 6.65, 11.8], [0.0, 6.65, 14.16], [-1.66, 1.66, 14.16], [-1.66, 1.66, 16.51], [0.0, 6.65, 16.51], [0.0, 6.65, 18.86], [-1.66, 1.66, 18.86], [-1.66, 1.66, 21.21], [0.0, 6.65, 21.21], [0.0, 6.65, 23.57], [-1.66, 1.66, 23.57], [-1.68, 1.7, 25.89], [0.02, 6.76, 25.87], [-0.16, 6.58, 28.18], [-2.02, 1.29, 29.11], [-1.65, 3.76, 43.04], [-2.81, 2.95, 43.26], [-3.7, 3.4, 42.06], [-3.95, 4.91, 42.05], [-4.81, 5.34, 40.72], [-2.87, 2.98, 40.74], [-3.7, 3.39, 39.48], [-3.97, 4.92, 39.48], [-1.48, 3.67, 38.21], [-2.87, 2.98, 38.21], [-3.7, 3.39, 36.94], [-3.97, 4.92, 36.94], [-4.81, 5.33, 35.67], [-2.87, 2.98, 35.67], [-3.7, 3.39, 34.39], [-3.97, 4.92, 34.39], [-4.8, 5.33, 33.1], [-2.87, 2.98, 33.13], [-3.71, 3.41, 31.81], [-3.97, 4.92, 31.81], [-4.88, 5.36, 30.47], [-2.83, 2.99, 30.62], [-4.98, 5.42, 43.04], [0.51, 1.29, 43.26], [-0.37, 1.73, 42.06], [-0.62, 3.24, 42.05], [-1.48, 3.67, 40.72], [0.46, 1.31, 40.74], [-0.37, 1.73, 39.48], [-0.65, 3.25, 39.48], [-4.81, 5.33, 38.21], [0.46, 1.31, 38.21], [-0.37, 1.73, 36.94], [-0.65, 3.25, 36.94], [-1.48, 3.67, 35.67], [0.46, 1.31, 35.67], [-0.37, 1.73, 34.39], [-0.65, 3.25, 34.39], [-1.5, 3.67, 33.16], [0.47, 1.32, 33.13], [-0.39, 1.72, 31.8], [-0.63, 3.24, 31.83], [-1.66, 3.77, 30.87], [0.49, 1.26, 30.6], [-2.76, 1.54, 43.04], [-0.59, 7.39, 43.26], [-1.48, 7.83, 42.06], [-5.06, 2.69, 42.05], [-5.92, 3.12, 40.72], [-0.65, 7.41, 40.74], [-1.48, 7.83, 39.48], [-5.08, 2.7, 39.48], [-2.59, 1.45, 38.21], [-0.65, 7.41, 38.21], [-1.48, 7.83, 36.94], [-5.08, 2.7, 36.94], [-5.91, 3.12, 35.67], [-0.65, 7.41, 35.67], [-1.48, 7.83, 34.39], [-5.08, 2.7, 34.39], [-5.93, 3.12, 33.16], [-0.66, 7.41, 33.12], [-1.48, 7.83, 31.79], [-5.06, 2.69, 31.83], [-6.06, 3.19, 30.87], [-0.6, 7.37, 30.6], [-6.08, 3.2, 43.04], [2.73, 5.72, 43.26], [1.84, 6.17, 42.06], [-1.73, 1.03, 42.05], [-2.59, 1.45, 40.72], [2.68, 5.75, 40.74], [1.85, 6.17, 39.48], [-1.76, 1.04, 39.48], [-5.91, 3.12, 38.21], [2.68, 5.75, 38.21], [1.85, 6.17, 36.94], [-1.76, 1.04, 36.94], [-2.59, 1.45, 35.67], [2.68, 5.75, 35.67], [1.85, 6.17, 34.39], [-1.76, 1.04, 34.39], [-2.59, 1.45, 33.1], [2.67, 5.75, 33.14], [1.82, 6.19, 31.83], [-1.74, 1.03, 31.81], [-2.61, 1.49, 30.48], [2.74, 5.72, 30.64], [-0.54, 5.97, 43.04], [-1.7, 5.17, 43.26], [-2.59, 5.61, 42.06], [-2.84, 7.13, 42.05], [-3.7, 7.55, 40.72], [-1.76, 5.2, 40.74], [-2.59, 5.61, 39.48], [-2.87, 7.14, 39.48], [-0.37, 5.89, 38.21], [-1.76, 5.2, 38.21], [-2.59, 5.61, 36.94], [-2.87, 7.14, 36.94], [-3.7, 7.55, 35.67], [-1.76, 5.2, 35.67], [-2.59, 5.61, 34.39], [-2.87, 7.14, 34.39], [-3.71, 7.56, 33.15], [-1.77, 5.19, 33.15], [-2.63, 5.62, 31.83], [-2.87, 7.13, 31.82], [-3.9, 7.63, 30.85], [-1.71, 5.18, 30.67], [-3.87, 7.64, 43.04], [1.62, 3.51, 43.26], [0.73, 3.95, 42.06], [0.48, 5.46, 42.05], [-0.37, 5.89, 40.72], [1.57, 3.53, 40.74], [0.74, 3.95, 39.48], [0.46, 5.47, 39.48], [-3.7, 7.55, 38.21], [1.57, 3.53, 38.21], [0.74, 3.95, 36.94], [0.46, 5.47, 36.94], [-0.37, 5.89, 35.67], [1.57, 3.53, 35.67], [0.74, 3.95, 34.39], [0.46, 5.47, 34.39], [-0.39, 5.9, 33.16], [1.57, 3.53, 33.13], [0.73, 3.94, 31.83], [0.48, 5.46, 31.85], [-0.54, 5.98, 30.88], [1.56, 3.54, 30.6]], "largest_force_eV_per_A": 0.224}, "notes_on_the_results": {"warnings": ["r²SCAN all but closes CdO's gap, so its edges are less sure.", "In r²SCAN's narrower gaps the two crystals' bands overlap, so charge that passes between them may make the offsets too small."]}, "run_times": ["structure search with the learned potential PET-MAD and D3 (232 atoms): 949 s on 16 vCPUs (AMD EPYC).", "r²SCAN+rVV10 potentials and edges of a bulk crystal in our DFT code, 2 runs (2 atoms): 5 to 6 s each on 16 vCPUs (AMD EPYC).", "HSE06 band edges of a bulk crystal in our DFT code, 2 runs (2 atoms): 5 to 6 s each on 16 vCPUs (AMD EPYC).", "r²SCAN+rVV10 relaxation of a slab in our DFT code, 3 runs (100 to 232 atoms): 104 to 864 s each on 16 vCPUs (Intel Xeon).", "r²SCAN+rVV10 single point of a slab in our DFT code, 3 runs (100 to 232 atoms): 62 to 467 s each on 16 vCPUs (Intel Xeon)."]}